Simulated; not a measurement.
{"series": "Local modes of H_i in zinc-blende AlAs, by charge", "what_changes": "the charge", "about": "These values are gathered from the members' own records, and the series may have further members that aren't given here. A pair of members is compared in the methods that have both. The methods disagree on it if two put it in opposite orders, each by more than any stated margin, and it's otherwise too close to tell if one is within that margin. Signs are counted likewise. A percentage is null where the mean size is within the margin. Agreement between methods doesn't show that they're right.", "quantities": [{"quantity": "the harmonic wavenumber of the highest local vibrational mode of the defect's light atoms and their neighbours, in cm⁻¹", "methods_and_checks": ["Plane-wave PAW DFT in VASP, by finite displacements, in cells of 64 to 224 sites. Each method relaxes the defect itself, on one fixed lattice. A mode counts as local only outside the host's phonon bands, so a defect with none may still vibrate faster than one whose mode lies in a gap between them. Another method's value is for the mode that is highest in r²SCAN, though it may not be that method's own highest. It's r²SCAN's value times their ratio, which may be from a smaller cell or fewer k-points. A small v is a vacancy. For modes of H, r²SCAN passed a check against 43 measured lines, mostly stretches, in Si, Ge, III–V and II–VI compounds and oxides. Taking the anharmonic fundamental where one is given, it was 3.3% off on average and 12% at worst, and its changes between defects in one host were 15% off, with the right sign in all 61 that were over 3%. Ten of those stretches have only a harmonic value, which was 5% too high on average. With the same anharmonic shifts, HSE06 was about 4% off (mostly too high), PBEsol 6% (mostly too low) and RPBE 3%."], "members": [{"member": "-1", "note": "In r²SCAN it lies 180% above the host's phonon bands. The light atom with the largest share is H (99%), which is nearest to Al at 1.85 Å and Al at 1.85 Å.", "r²SCAN": 1129.0, "HSE06": 1091.0, "PBEsol": 1064.0, "RPBE": 1092.0}, {"member": "+1", "note": "In r²SCAN it lies 430% above the host's phonon bands. The light atom with the largest share is H (99%), which is nearest to As at 1.54 Å and Al at 1.82 Å.", "r²SCAN": 2139.0, "HSE06": 2160.0, "PBEsol": 1967.0, "RPBE": 2034.0}], "agreement": {"margin": 10.0, "all methods": {"on_each_member's_sign": {"agree": 2, "disagree": 0}, "on_each_pair's_order": {"agree": 1, "disagree": 0}}, "HSE06 against r²SCAN": {"on_each_member's_sign": {"agree": 2, "disagree": 0}, "on_each_pair's_order": {"agree": 1, "disagree": 0}, "mean_difference": -8.5, "mean_absolute_difference_as_percent_of_the_mean_size": 1.8, "mean_absolute_difference_in_changes_between_members_as_percent_of_their_mean_size": 5.8}, "PBEsol against r²SCAN": {"on_each_member's_sign": {"agree": 2, "disagree": 0}, "on_each_pair's_order": {"agree": 1, "disagree": 0}, "mean_difference": -118.0, "mean_absolute_difference_as_percent_of_the_mean_size": 7.3, "mean_absolute_difference_in_changes_between_members_as_percent_of_their_mean_size": 10.6}, "RPBE against r²SCAN": {"on_each_member's_sign": {"agree": 2, "disagree": 0}, "on_each_pair's_order": {"agree": 1, "disagree": 0}, "mean_difference": -71.0, "mean_absolute_difference_as_percent_of_the_mean_size": 4.3, "mean_absolute_difference_in_changes_between_members_as_percent_of_their_mean_size": 6.7}}}]}